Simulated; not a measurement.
{"formula": "RbTcO2F4", "space_group": "P-42_1m", "property": "band gap", "method": {"name": "HSE06, without phonons or spin–orbit coupling, but for the values that name the coupling", "program": "dft"}, "structure": {"cell": {"a": 5.602, "c": 9.57}, "sites": [["Rb", "2c", 0, 0.5, 0.109], ["Tc", "2c", 0, 0.5, 0.6843], ["O", "4e", 0.1657, 0.6657, 0.5772], ["F", "4e", 0.157, 0.657, 0.848], ["F", "4e", 0.2667, 0.7667, 0.2848]], "relaxed_in": "r²SCAN+rVV10", "starting_structure": "a guess, made by putting other elements into another crystal's structure, and relaxing or resizing it with learned potentials"}, "values": {"band_gap_eV": 4.23, "gap_type": "indirect, but nearly direct", "valence_top_at": "Z", "conduction_bottom_at": "M", "least_direct_gap_eV": 4.25, "least_direct_gap_at": "A", "band_gap_with_spin_orbit_eV": 4.22}, "ground_state": {"method": "r²SCAN+rVV10", "program": "dft", "energy_above_hull_meV_per_atom": 12, "band_gap_eV": 2.93, "magnetic_order": "none"}, "notes_on_the_results": {"notes": ["The gap with spin–orbit coupling is HSE06's, less the 0.01 eV that the coupling takes from the gap in r²SCAN on this structure."], "on_the_method": {"known_error": "In our tests on 35 oxides of early transition metals to which it gave over 4 eV, HSE06's gap was always wider than the measured one, mostly an edge of absorption, by 1.0 eV on average."}}, "run_times": {"this_property": ["HSE06 single point (16 atoms, 32 k-points): 15 s on 16 vCPUs (AMD EPYC).", "r²SCAN single point, 2 runs (16 atoms): 11 s (36 k-points) and 27 s (128 k-points) on 4 vCPUs.", "r²SCAN single point with band energies, 2 runs (16 atoms, 36 k-points): 22 s (bands at 21 k-points) and 38 s (bands at 43 k-points) on 4 vCPUs (Intel Xeon).", "r²SCAN+SOC single point with band energies (16 atoms, 36 k-points, with a search for the band edges over many further k-points): 38 s on 16 vCPUs (AMD EPYC).", "Together these used 21 vCPU-minutes.", "Of these, the runs added for a study of the band edges with spin–orbit coupling (methods run: r²SCAN, r²SCAN+SOC) used 17 vCPU-minutes.", "A calculation may also rest on runs that weren't added for it."]}}